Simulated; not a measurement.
{"film": "amorphous Ga–Zn oxide (Ga:Zn = 1:1)", "defect": "one added F", "series": "Added F atoms in amorphous Ga–Zn oxide (Ga:Zn = 1:1), from site to site", "method": "Plane-wave PAW DFT in our DFT code, at the one k-point (¼, ¼, ¼) and at the film's own fixed lattice. r²SCAN found the structures, with the middle of a smooth cutoff at 330 eV in the searches and then at 540 eV. HSE06, DD-PBE0 and HISS are single points at those structures, at 510 eV. DD-PBE0 has 1/ε∞ = 0.306 of exact exchange, by the film's calculated ε∞, and HISS is a double range-separated hybrid. An even number of electrons was relaxed without spin, and then tested for a lower magnetic state in r²SCAN, but not in the hybrids. \"HSE06, relaxed\" is no single point, but has each structure converged again in HSE06. At each charge DFT relaxed starting structures about the site. Where a first round of those gave a form of the wanted sort, with an even number of electrons, a learned potential proposed more. The lowest form of that sort was taken, which needn't be the lowest in the cell. Where hops were searched, it then settled, step by step, into any lower minimum that it reaches with its charge kept, either over less than 0.2 eV or, if that minimum is no hop away, by a way no higher than its lowest hop. The film wasn't annealed about it. Only the ion F⁻ was searched, between the film's atoms or in the place of an O that it pushes out. The first starts lay within about 3.5 Å of the chosen O, and were followed wherever they relaxed to. A hop moves the defect by over 1.5 Å, or changes which anions are bonded to each other. It keeps its charge all the way, and in r²SCAN has a barrier back of at least 0.15 eV. Ways on which the charge leaves for a band weren't aimed at, and don't count. A move of under 2.5 Å counts only if the ion both loses a metal and gains one. Changing places with an O was hardly searched. A hop may only cross the void that it's in, and leaving that can take several times as much, so the lowest doesn't show how mobile it is. A hop's barrier is r²SCAN's highest saddle over the start, with no zero-point energy or correction for images. Where it has several, those within 0.1 eV of that one were tested too, and some lower ones, as where its prefactor is large. Its rate adds the waiting time over any of them that lengthens the wait by a quarter or more in some method. An untested one may still be the slowest. A rate is along that one way, and counts no time in any minimum but the start. A hop's end may fall further. A single hop may be undone, so these aren't the activation energies of diffusion. Climbing-image nudged elastic bands (NEBs) ran towards the likeliest neighbouring minima. A saddle was sought at each hump, and any that converged was relaxed down both sides, until saddles, or NEBs with no hump, joined the two ends, or a few rounds had run. The lowest hops found are given, with each sort of end in turn. Rates are from harmonic transition-state theory with quantum modes and no thermal expansion, times Skodje and Truhlar's tunnelling factor for a parabolic barrier. A prefactor is one saddle's rate divided by exp(−barrier/kT), so it includes the zero-point energy, which the barrier leaves out. Every method's rate has r²SCAN's prefactor, in which any other mode within 15 cm⁻¹ of zero counts as 15. The modes are the whole cell's, at the lower cutoff. Structures and charges are r²SCAN's. A way that was still unjoined after a few rounds of NEBs was dropped, unless those put it under every joined hop, in which case more were run. In, Ga and Zn count as bonded to O, F or N within 2.65, 2.35 and 2.5 Å, and to Cl within 0.35 more. Two anions are bonded within 2.1 Å, or 2.3 with Cl. A metal's count of O leaves out an added O₂. Its bond to O is broken or made if it passes that length by 0.15 Å on both sides.", "film's_making": "The film is modelled by 8 cubic, periodic and stoichiometric cells of 162 atoms, with no surface and no hydrogen of their own. A learned potential cooled each from a melt, at 10 K/ps from 1,900 to 700 K, at no pressure. r²SCAN relaxed the cells to zero pressure, though a cube keeps a shear stress of about 1 GPa, and aged them: it put a vacancy (neutral, and +2) or a proton at each O, or a hydride beside each metal atom, relaxed, undid that and relaxed again, and kept any form that was over 0.04 eV lower with no O–O or metal–metal bond. A wider search can still find lower ones. A sputtered or ALD film isn't made so, and its structure may differ.", "known_errors": "At 14 sites of seven such defects in two compositions, r²SCAN's search was repeated with about twice the starts and paths. Two, of F and Cl in an O's place, found lower starts and hadn't ended. Of the others' 14 lowest barriers, eight stayed within 0.05 eV, and six fell, by 3 to 23%, so a lower hop is often missed. Converged again in cells four times as large, in r²SCAN at the lower cutoff, 13 barriers moved by 0.06 eV (root mean square; 4% of their mean), and one of them by about 20%. Another, which moves 26 atoms, didn't converge there. At the same structures, 94 r²SCAN barriers, none of them O₂'s, differed in VASP by 0.05 eV (root mean square; 4% of their mean), and the oxide ion's by 9%. Against the RPA at the same structures, 131 barriers of F, Cl, N₂ and the oxide ion differed by 8% in r²SCAN, 4% in HSE06, 5% in DD-PBE0 and 14% in HISS (root mean squares, over their mean of 1.3 eV). These defects' prefactors weren't tested, and nor was the harmonic approximation.", "lab_check": "We know of no measured barrier or rate that is surely this defect's, so these values are unchecked.", "cell": {"atoms": "Ga36 Zn36 O90", "side_Å": 12.53, "film's_density_g/cm³": 5.17}, "site": "cell 2, site 102, an O that was chosen at random, apart from its cell's others", "charges": [{"charge": "−1", "start": {"it_is": "a fluoride ion", "its_anions": [{"atom": "F", "its_metals_(and_how_many_O_each_has)": "Ga at 1.88 Å (3 O), Zn at 2.14 Å (4 O)", "Bader_charge_e": -0.8}]}, "search": "21 relaxations at neighbouring places, 22 NEBs and 27 saddles, some of which may be the same", "hops": [{"hop": "F moves to another place", "its_move_Å": 3.05, "its_metals": {"kept": "Ga", "lost": "Zn", "gained": "Zn2"}, "saddles_on_the_way": 3, "film's_change": {"furthest_move": "F by 3.05 Å", "move_over_0.5_Å": "1 F, 2 O, 3 Ga and 1 Zn", "bonds_broken": "3 Ga–O and 2 Zn–O", "bonds_made": "1 Ga–O and 2 Zn–O"}, "saddle": {"its_unstable_mode_moves_most": "F", "its_anions": [{"atom": "F", "its_metals_(and_how_many_O_each_has)": "Ga at 1.95 Å (4 O), Zn at 2.11 Å (4 O), Zn at 2.41 Å (4 O)", "Bader_charge_e": -0.8}], "atoms_within_3.5_Å_of_the_moving_F_xyz": "F 0.00 0.00 0.00; Ga 1.60 1.11 -0.06; Zn -0.40 0.00 2.07; Zn -2.30 -0.04 -0.72; O 1.65 0.68 1.77; O 0.93 1.58 -1.76; O -1.15 -0.66 -2.29; O -2.29 -0.82 1.05; Ga -0.21 0.72 -2.94; Zn -1.70 -2.50 0.28; O -0.58 1.95 2.28; O -0.39 -3.07 -1.11; Zn -1.75 2.64 0.97; O -2.79 1.86 -0.44; O 3.27 0.60 -0.64; O -0.10 -1.65 3.02; O 1.63 3.01 0.42", "imaginary_wavenumber_cm⁻¹": 54}, "end": {"it_is": "a fluoride ion", "its_anions": [{"atom": "F", "its_metals_(and_how_many_O_each_has)": "Ga at 2.06 Å (4 O), Zn at 2.12 Å (3 O), Zn at 2.21 Å (4 O)", "Bader_charge_e": -0.82}]}, "end_over_the_start_eV": {"r²SCAN": 0.83, "HSE06": 0.94, "DD-PBE0": 0.98, "HISS": 1.07, "HSE06, relaxed": 0.94}, "barrier_eV": {"r²SCAN": 1.05, "HSE06": 1.16, "DD-PBE0": 1.23, "HISS": 1.38, "HSE06, relaxed": 1.17}, "barrier's_range_across_methods": {"eV": 0.33, "percent_of_their_mean": 27}, "zero-point_change_eV": -0.08, "other_saddles_that_slow_it": [{"over_r²SCAN's_highest_eV": {"r²SCAN": -0.19, "HSE06": -0.18, "DD-PBE0": -0.15, "HISS": -0.05}, "imaginary_wavenumber_cm⁻¹": 87, "zero-point_change_eV": -0.11, "prefactor_THz": {"100 °C": 66.0, "250 °C": 40.0, "400 °C": 32.0}}], "rates": {"100 °C": {"prefactor_THz": 88.0, "log10_of_the_rate_per_second": {"r²SCAN": -0.3, "HSE06": -1.8, "DD-PBE0": -2.7, "HISS": -4.8, "HSE06, relaxed": -1.8}, "range_in_decades": 4.5}, "250 °C": {"prefactor_THz": 61.0, "log10_of_the_rate_per_second": {"r²SCAN": 3.6, "HSE06": 2.6, "DD-PBE0": 1.9, "HISS": 0.3, "HSE06, relaxed": 2.5}, "range_in_decades": 3.3}, "400 °C": {"prefactor_THz": 52.0, "log10_of_the_rate_per_second": {"r²SCAN": 5.8, "HSE06": 5.0, "DD-PBE0": 4.4, "HISS": 3.2, "HSE06, relaxed": 5.0}, "range_in_decades": 2.6}}, "notes": ["Its rates count the other saddle given too, while the barrier and the prefactor beside them are those of r²SCAN's highest alone. A height over it is from single points at both saddles, as the search left them, with spin tested only at a narrow gap. Relaxed HSE06 takes HSE06's."]}, {"hop": "F moves to another place", "its_move_Å": 4.28, "its_metals": {"kept": "none", "lost": "GaZn", "gained": "Ga2Zn"}, "saddles_on_the_way": 1, "film's_change": {"furthest_move": "F by 4.28 Å", "move_over_0.5_Å": "1 F, 3 O, 1 Ga and 1 Zn", "bonds_broken": "1 Zn–O"}, "saddle": {"its_unstable_mode_moves_most": "F", "its_anions": [{"atom": "F", "its_metals_(and_how_many_O_each_has)": "Zn at 2.01 Å (4 O), Ga at 2.04 Å (4 O)", "Bader_charge_e": -0.82}], "atoms_within_3.5_Å_of_the_moving_F_xyz": "F 0.00 0.00 0.00; Zn -0.09 0.44 -1.96; Ga -0.64 -0.48 1.87; O 1.15 -1.06 1.85; Ga -1.72 1.70 0.48; O -2.27 -0.07 1.01; O -1.88 1.22 -1.33; O 2.48 1.01 -0.05; Ga -2.58 -0.57 -0.84; O 1.38 -0.86 -2.40; Ga 2.49 0.14 1.53; O -0.59 1.34 2.55; O -1.50 -1.30 -2.21; O -0.39 2.98 0.54; Zn 0.16 -2.33 -2.17; Zn 1.44 -2.71 0.90; O 1.09 2.03 -2.29; Zn 3.15 -0.37 -1.30; Ga 0.76 2.67 2.04", "imaginary_wavenumber_cm⁻¹": 98}, "end": {"it_is": "a fluoride ion", "its_anions": [{"atom": "F", "its_metals_(and_how_many_O_each_has)": "Ga at 2.11 Å (5 O), Ga at 2.17 Å (4 O), Zn at 2.38 Å (3 O)", "Bader_charge_e": -0.83}]}, "end_over_the_start_eV": {"r²SCAN": 0.83, "HSE06": 0.88, "DD-PBE0": 0.86, "HISS": 0.85, "HSE06, relaxed": 0.88}, "barrier_eV": {"r²SCAN": 1.1, "HSE06": 1.18, "DD-PBE0": 1.2, "HISS": 1.32, "HSE06, relaxed": 1.18}, "barrier's_range_across_methods": {"eV": 0.22, "percent_of_their_mean": 19}, "zero-point_change_eV": -0.04, "rates": {"100 °C": {"prefactor_THz": 6.8, "log10_of_the_rate_per_second": {"r²SCAN": -2.0, "HSE06": -3.1, "DD-PBE0": -3.4, "HISS": -5.0, "HSE06, relaxed": -3.1}, "range_in_decades": 3.0}, "250 °C": {"prefactor_THz": 5.7, "log10_of_the_rate_per_second": {"r²SCAN": 2.2, "HSE06": 1.4, "DD-PBE0": 1.2, "HISS": 0.0, "HSE06, relaxed": 1.4}, "range_in_decades": 2.1}, "400 °C": {"prefactor_THz": 5.3, "log10_of_the_rate_per_second": {"r²SCAN": 4.5, "HSE06": 3.9, "DD-PBE0": 3.7, "HISS": 2.8, "HSE06, relaxed": 3.9}, "range_in_decades": 1.7}}}], "barriers_of_the_other_hops_that_were_found,_in_r²SCAN_at_the_lower_cutoff_eV": [1.64, 1.72, 1.98, 2.09, 2.12, 2.33]}], "note_on_the_runs": "A run of rough relaxations has up to four, with the time of all and the steps of the longest.", "run_times": ["rough r²SCAN relaxations of a search, in our DFT code, 6 runs (163 atoms): 114 to 717 s each on 4 vCPUs (AMD EPYC, AMD EPYC 9755).", "rough r²SCAN bands, with their saddles and descents, in our DFT code, 22 runs (163 atoms): 189 to 4,662 s each on 4 vCPUs (AMD EPYC, AMD EPYC 9755, Intel Xeon).", "r²SCAN saddle search and single point, in our DFT code, 2 runs (163 atoms): 291 to 344 s each on 8 vCPUs (AMD EPYC 9755).", "single points in HSE06, DD-PBE0, HISS, with the search for lower states, in our DFT code, 4 runs (163 atoms): 36 to 47 s each on one H100.", "HSE06 saddle search and single point, in our DFT code, 2 runs (163 atoms): 25 to 29 s each on one H100.", "r²SCAN relaxation and single point, in our DFT code, 2 runs (163 atoms): 216 to 274 s each on 8 vCPUs (AMD EPYC 9755).", "HSE06 relaxation and single point, in our DFT code, 2 runs (163 atoms): 21 s each on one H100.", "the whole cell's rough r²SCAN force constants, by finite differences, in our DFT code, 4 runs (163 atoms): 179 to 210 s each on one H100.", "single points in r²SCAN, HSE06, DD-PBE0, HISS, with the search for lower states, in our DFT code, 2 runs (163 atoms): 40 s each on one H100."]}